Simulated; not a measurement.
{"series": "Paramagnetic pairs with Al on a site of Si in orthorhombic Si₂N₂O, at the charge -1", "what_changes": "its partner (a small v is a vacancy)", "about": "These values are gathered from the members' own records, and the series may have further members that aren't given here. A pair of members is compared in the methods that have both. The methods disagree on it if two put it in opposite orders, each by more than any stated margin, and it's otherwise too close to tell if one is within that margin. Signs are counted likewise. A percentage is null where the mean size is within the margin. Agreement between methods doesn't show that they're right.", "quantities": [{"quantity": "the principal hyperfine coupling of ¹⁴N, for the shell and along the axis where it's largest in HSE06, in MHz", "methods_and_checks": ["These are calculated by DFT in VASP, in HSE06, a dielectric-dependent PBE0, r²SCAN and PBEsol, all at HSE06's static structure, with no spin–orbit coupling. Even in the hybrids, a small isotropic part can be off by tens of per cent or more for that reason, as each record's tests on radicals show. Each cell has one k-point. For the same spin density a coupling goes as 1/S. Against measured couplings, HSE06's median error in size was 7% for nuclei other than transition-metal guests' own, which passed our check, and 39% for those, which missed it: d³ and d⁵ ions were too small, and the d⁷ and d⁸ ions of Co, Ni and Cu too large."], "members": [{"member": "Al_Si, S = 1/2", "HSE06": 99.6, "DD-PBE0": 103.0, "r²SCAN": 117.0, "PBEsol": 71.8}, {"member": "B_Si, S = 1/2", "HSE06": 107.0, "DD-PBE0": 110.0, "r²SCAN": 125.0, "PBEsol": 77.2}, {"member": "F_O, S = 1/2", "note": "never the lowest charge", "HSE06": 60.9, "DD-PBE0": 61.3, "r²SCAN": 64.2, "PBEsol": 59.2}, {"member": "H_i, S = 1/2", "note": "never the lowest charge", "HSE06": 14.2, "DD-PBE0": 14.4, "r²SCAN": 17.3, "PBEsol": 14.3}, {"member": "O_N, S = 1/2", "note": "never the lowest charge", "HSE06": 32.9, "DD-PBE0": 32.9, "r²SCAN": 34.8, "PBEsol": 32.8}, {"member": "P_Si, S = 1/2", "note": "never the lowest charge", "HSE06": 116.0, "DD-PBE0": 117.0, "r²SCAN": 119.0, "PBEsol": 108.0}, {"member": "v_N, S = 1/2", "HSE06": 30.9, "DD-PBE0": 31.2, "r²SCAN": 33.0, "PBEsol": 29.7}], "agreement": {"margin": 1.0, "all methods": {"on_each_member's_sign": {"agree": 7, "disagree": 0}, "on_each_pair's_order": {"agree": 20, "disagree": 1}}, "DD-PBE0 against HSE06": {"on_each_member's_sign": {"agree": 7, "disagree": 0}, "on_each_pair's_order": {"agree": 21, "disagree": 0}, "mean_difference": 1.19, "mean_absolute_difference_as_percent_of_the_mean_size": 1.8, "mean_absolute_difference_in_changes_between_members_as_percent_of_their_mean_size": 3.1}, "r²SCAN against HSE06": {"on_each_member's_sign": {"agree": 7, "disagree": 0}, "on_each_pair's_order": {"agree": 20, "disagree": 1}, "mean_difference": 6.97, "mean_absolute_difference_as_percent_of_the_mean_size": 10.6, "mean_absolute_difference_in_changes_between_members_as_percent_of_their_mean_size": 15.1}, "PBEsol against HSE06": {"on_each_member's_sign": {"agree": 7, "disagree": 0}, "on_each_pair's_order": {"agree": 21, "disagree": 0}, "mean_difference": -9.79, "mean_absolute_difference_as_percent_of_the_mean_size": 14.9, "mean_absolute_difference_in_changes_between_members_as_percent_of_their_mean_size": 29.0}}}, {"quantity": "the principal hyperfine coupling of ¹⁷O, for the shell and along the axis where it's largest in HSE06, in MHz", "methods_and_checks": ["These are calculated by DFT in VASP, in HSE06, a dielectric-dependent PBE0, r²SCAN and PBEsol, all at HSE06's static structure, with no spin–orbit coupling. Even in the hybrids, a small isotropic part can be off by tens of per cent or more for that reason, as each record's tests on radicals show. Each cell has one k-point. For the same spin density a coupling goes as 1/S. Against measured couplings, HSE06's median error in size was 7% for nuclei other than transition-metal guests' own, which passed our check, and 39% for those, which missed it: d³ and d⁵ ions were too small, and the d⁷ and d⁸ ions of Co, Ni and Cu too large."], "members": [{"member": "Al_Si, S = 1/2", "HSE06": -15.6, "DD-PBE0": -15.4, "r²SCAN": -17.7, "PBEsol": -15.8}, {"member": "B_Si, S = 1/2", "HSE06": -38.3, "DD-PBE0": -38.4, "r²SCAN": -40.9, "PBEsol": -36.7}, {"member": "F_O, S = 1/2", "note": "never the lowest charge", "HSE06": -10.2, "DD-PBE0": -9.8, "r²SCAN": -11.6, "PBEsol": -12.4}, {"member": "H_i, S = 1/2", "note": "never the lowest charge", "HSE06": -30.3, "DD-PBE0": -30.4, "r²SCAN": -35.5, "PBEsol": -31.4}, {"member": "O_N, S = 1/2", "note": "never the lowest charge", "HSE06": -67.7, "DD-PBE0": -68.6, "r²SCAN": -73.0, "PBEsol": -64.3}, {"member": "P_Si, S = 1/2", "note": "never the lowest charge", "HSE06": -149.0, "DD-PBE0": -152.0, "r²SCAN": -160.0, "PBEsol": -136.0}, {"member": "v_N, S = 1/2", "HSE06": -41.6, "DD-PBE0": -41.5, "r²SCAN": -42.8, "PBEsol": -41.9}], "agreement": {"margin": 1.0, "all methods": {"on_each_member's_sign": {"agree": 7, "disagree": 0}, "on_each_pair's_order": {"agree": 21, "disagree": 0}}, "DD-PBE0 against HSE06": {"on_each_member's_sign": {"agree": 7, "disagree": 0}, "on_each_pair's_order": {"agree": 21, "disagree": 0}, "mean_difference": -0.486, "mean_absolute_difference_as_percent_of_the_mean_size": 1.4, "mean_absolute_difference_in_changes_between_members_as_percent_of_their_mean_size": 2.4}, "r²SCAN against HSE06": {"on_each_member's_sign": {"agree": 7, "disagree": 0}, "on_each_pair's_order": {"agree": 21, "disagree": 0}, "mean_difference": -4.11, "mean_absolute_difference_as_percent_of_the_mean_size": 8.2, "mean_absolute_difference_in_changes_between_members_as_percent_of_their_mean_size": 7.6}, "PBEsol against HSE06": {"on_each_member's_sign": {"agree": 7, "disagree": 0}, "on_each_pair's_order": {"agree": 21, "disagree": 0}, "mean_difference": 2.03, "mean_absolute_difference_as_percent_of_the_mean_size": 6.2, "mean_absolute_difference_in_changes_between_members_as_percent_of_their_mean_size": 10.6}}}, {"quantity": "the principal hyperfine coupling of ²⁹Si, for the shell and along the axis where it's largest in HSE06, in MHz", "methods_and_checks": ["These are calculated by DFT in VASP, in HSE06, a dielectric-dependent PBE0, r²SCAN and PBEsol, all at HSE06's static structure, with no spin–orbit coupling. Even in the hybrids, a small isotropic part can be off by tens of per cent or more for that reason, as each record's tests on radicals show. Each cell has one k-point. For the same spin density a coupling goes as 1/S. Against measured couplings, HSE06's median error in size was 7% for nuclei other than transition-metal guests' own, which passed our check, and 39% for those, which missed it: d³ and d⁵ ions were too small, and the d⁷ and d⁸ ions of Co, Ni and Cu too large."], "members": [{"member": "Al_Si, S = 1/2", "HSE06": 31.7, "DD-PBE0": 33.0, "r²SCAN": 31.8, "PBEsol": 24.3}, {"member": "B_Si, S = 1/2", "HSE06": 31.5, "DD-PBE0": 32.9, "r²SCAN": 31.3, "PBEsol": 23.8}, {"member": "F_O, S = 1/2", "note": "never the lowest charge", "HSE06": -759.0, "DD-PBE0": -767.0, "r²SCAN": -771.0, "PBEsol": -714.0}, {"member": "H_i, S = 1/2", "note": "never the lowest charge", "HSE06": -2.08, "DD-PBE0": -2.09, "r²SCAN": -2.35, "PBEsol": -1.82}, {"member": "O_N, S = 1/2", "note": "never the lowest charge", "HSE06": -1036.0, "DD-PBE0": -1043.0, "r²SCAN": -1051.0, "PBEsol": -992.0}, {"member": "P_Si, S = 1/2", "note": "never the lowest charge", "HSE06": -19.5, "DD-PBE0": -18.7, "r²SCAN": -20.8, "PBEsol": -22.8}, {"member": "v_N, S = 1/2", "HSE06": -786.0, "DD-PBE0": -799.0, "r²SCAN": -796.0, "PBEsol": -735.0}], "agreement": {"margin": 1.0, "all methods": {"on_each_member's_sign": {"agree": 7, "disagree": 0}, "on_each_pair's_order": {"agree": 20, "disagree": 0, "too_close_to_tell": 1}}, "DD-PBE0 against HSE06": {"on_each_member's_sign": {"agree": 7, "disagree": 0}, "on_each_pair's_order": {"agree": 20, "disagree": 0, "too_close_to_tell": 1}, "mean_difference": -3.5, "mean_absolute_difference_as_percent_of_the_mean_size": 1.2, "mean_absolute_difference_in_changes_between_members_as_percent_of_their_mean_size": 1.2}, "r²SCAN against HSE06": {"on_each_member's_sign": {"agree": 7, "disagree": 0}, "on_each_pair's_order": {"agree": 20, "disagree": 0, "too_close_to_tell": 1}, "mean_difference": -5.52, "mean_absolute_difference_as_percent_of_the_mean_size": 1.5, "mean_absolute_difference_in_changes_between_members_as_percent_of_their_mean_size": 1.4}, "PBEsol against HSE06": {"on_each_member's_sign": {"agree": 7, "disagree": 0}, "on_each_pair's_order": {"agree": 20, "disagree": 0, "too_close_to_tell": 1}, "mean_difference": 17.4, "mean_absolute_difference_as_percent_of_the_mean_size": 6.0, "mean_absolute_difference_in_changes_between_members_as_percent_of_their_mean_size": 5.9}}}]}